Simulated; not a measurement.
{"formula": "Sc6Ir5Cu", "space_group": "Immm", "property": "orbital make-up of the electronic states", "method": {"name": "r²SCAN, with Löwdin's projections of the states", "program": "our DFT code", "known_error": "In our tests on 61 crystals, our DFT code and VASP agreed within 0.05 eV on a centre and 1 point on a share nine times in ten, but another choice of orbitals often changes a share by 10 to 60% of itself, and typically moves a centre by 0.1 eV, or by 0.3 for an early metal's d and 0.7 for a metal's p."}, "notes": ["Our DFT code projects the states on free atoms' orbitals, made orthogonal by Löwdin's method, and our own script averages over energy, so counts and shares are approximate.", "A shell's centre is the mean energy of the middle 80% of its filled states, over all its element's atoms, and its marks are the means around their 10% and 90% points. Its count includes its share of the bonds, so a formally empty shell has one too.", "Energies are from the Fermi level, and states are counted down to −12 eV, or −17 for Sc 3d. A shell may have gaps between its marks, so its centre is a mean and needn't be a level. Weight in a distant band can pull a mark far out, and the centre too.", "Densities of states are of both spins, and are converged to about 5%, except beside narrow peaks and in dips. Those at the Fermi level are averaged over about 0.1 eV, so beside a steep edge they take in its tail.", "The rest of the states lies in shells that aren't named, such as most elements' outer s, or in no orbital, as between the atoms. Most metals' empty p shells aren't projected on, so their neighbours' counts and shares take in part of that weight.", "The d shell of Sc is wide enough to take in part of the neighbours' states, so its weight in the filled states and at the Fermi level can be too high.", "These states are calculated without spin–orbit coupling, which would split Ir 5d."], "structure": {"cell": {"a": 4.574, "b": 6.345, "c": 13.744}, "sites": [["Sc", "4g", 0, 0.2504, 0], ["Sc", "8l", 0, 0.2495, 0.3328], ["Ir", "2b", 0, 0.5, 0.5], ["Ir", "4i", 0, 0, 0.1659], ["Ir", "4j", 0.5, 0, 0.3335], ["Cu", "2c", 0.5, 0.5, 0]], "relaxed_in": "r²SCAN", "starting_structure": "a guess, made by putting other elements into another crystal's structure, and relaxing or resizing it with learned potentials"}, "values": {"filled_shells": {"Sc 3d": {"electrons_per_atom": 1.9, "centre_eV": -2.79, "lower_mark_eV": -4.7, "upper_mark_eV": -0.6}, "Ir 5d": {"electrons_per_atom": 8.1, "centre_eV": -2.99, "lower_mark_eV": -4.4, "upper_mark_eV": -1.7}, "Cu 3d": {"electrons_per_atom": 9.7, "centre_eV": -3.28, "lower_mark_eV": -3.9, "upper_mark_eV": -2.4}}, "states_at_the_fermi_level_per_eV_per_atom": 0.39, "mean_states_per_eV_per_atom_in_ranges_from_the_fermi_level": {"−1.5 to 0 eV": 0.4, "−0.3 to 0 eV": 0.4, "0 to 0.3 eV": 0.39, "0 to 1.5 eV": 0.57}, "shares_at_the_fermi_level_percent": {"Sc 3d": 42, "Ir 5d": 21, "Cu 3d": 4, "the rest": 33}, "states_at_the_fermi_level_per_eV_per_atom_of_its_element": {"Sc 3d": 0.33, "Ir 5d": 0.2, "Cu 3d": 0.18}}, "ground_state": {"method": "r²SCAN", "program": "our DFT code", "energy_above_hull_meV_per_atom": 0, "magnetic_order": "none"}, "notes_on_the_results": {"notes": ["Within 1.5 eV of the Fermi level the density of states, per eV and atom and averaged over about 0.1 eV, is highest (0.91) at +1.10 eV. Within 1.5 eV of the Fermi level it is lowest (0.24) at +0.50 eV."]}, "run_times": {"this_property": ["Our DFT code, r²SCAN single point with density of states (12 atoms, 8×8×8 k-mesh, 15×15×15 k-mesh for the density of states): 92 s on 16 vCPUs (Intel Xeon)."]}}